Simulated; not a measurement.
{"series": "F in conducting borides, oxides and phosphides, between the sites", "what_changes": "the host", "about": "These values are gathered from the members' own records, and the series may have further members that aren't given here. A pair of members is compared in the methods that have both. The methods disagree on it if two put it in opposite orders, each by more than any stated margin, and it's otherwise too close to tell if one is within that margin. Signs are counted likewise. A percentage is null where the mean size is within the margin. Agreement between methods doesn't show that they're right.", "quantities": [{"quantity": "the static solution energy from the guest's element, in eV", "methods_and_checks": ["The guest's element is taken as F₂ gas. Calculated in VASP, in an ideal crystal, at r²SCAN's structures, which began from learned potentials' searches. The other methods are single points. We found no sound measurement for this sort of guest and host, so these values are unchecked."], "members": [{"member": "TiB₂", "r²SCAN": 3.72, "r²SCAN+rVV10": 3.63, "PBEsol": 3.83, "RPBE": 4.14}, {"member": "ZrB₂", "r²SCAN": 2.64, "r²SCAN+rVV10": 2.56, "PBEsol": 2.9, "RPBE": 3.25}, {"member": "NbB₂", "note": "Its own record lists a doubt.", "r²SCAN": 3.29, "r²SCAN+rVV10": 3.22, "PBEsol": 3.55, "RPBE": 3.8}, {"member": "MoP", "r²SCAN": 0.58, "r²SCAN+rVV10": 0.52, "PBEsol": 1.13, "RPBE": 1.37}, {"member": "RuO₂", "note": "Its own record lists a doubt.", "r²SCAN": 1.75, "r²SCAN+rVV10": 1.55, "PBEsol": 1.73, "RPBE": 2.24}, {"member": "HfB₂", "r²SCAN": 3.08, "r²SCAN+rVV10": 3.0, "PBEsol": 3.3, "RPBE": 3.61}, {"member": "TaB₂", "note": "Its own record lists a doubt.", "r²SCAN": 3.27, "r²SCAN+rVV10": 3.19, "PBEsol": 3.52, "RPBE": 3.69}, {"member": "IrO₂", "r²SCAN": 1.88, "r²SCAN+rVV10": 1.69, "PBEsol": 1.84, "RPBE": 2.35}], "agreement": {"margin": 0.03, "all methods": {"on_each_member's_sign": {"agree": 8, "disagree": 0}, "on_each_pair's_order": {"agree": 27, "disagree": 0, "too_close_to_tell": 1}}, "r²SCAN+rVV10 against r²SCAN": {"on_each_member's_sign": {"agree": 8, "disagree": 0}, "on_each_pair's_order": {"agree": 27, "disagree": 0, "too_close_to_tell": 1}, "mean_difference": -0.106, "mean_absolute_difference_as_percent_of_the_mean_size": 4.2, "mean_absolute_difference_in_changes_between_members_as_percent_of_their_mean_size": 4.7}, "PBEsol against r²SCAN": {"on_each_member's_sign": {"agree": 8, "disagree": 0}, "on_each_pair's_order": {"agree": 27, "disagree": 0, "too_close_to_tell": 1}, "mean_difference": 0.199, "mean_absolute_difference_as_percent_of_the_mean_size": 8.5, "mean_absolute_difference_in_changes_between_members_as_percent_of_their_mean_size": 17.5}, "RPBE against r²SCAN": {"on_each_member's_sign": {"agree": 8, "disagree": 0}, "on_each_pair's_order": {"agree": 27, "disagree": 0, "too_close_to_tell": 1}, "mean_difference": 0.53, "mean_absolute_difference_as_percent_of_the_mean_size": 21.0, "mean_absolute_difference_in_changes_between_members_as_percent_of_their_mean_size": 10.9}}}, {"quantity": "the static migration barrier in the easiest direction, in eV", "methods_and_checks": ["Calculated in VASP, in an ideal crystal, at r²SCAN's structures, which began from learned potentials' searches. The other methods are single points. We found no sound measurement for this sort of guest and host, so these values are unchecked."], "members": [{"member": "TiB₂", "note": "With vacancies in equilibrium, r²SCAN has at most about 10^-2 of the guests as interstitials at 400 °C.", "r²SCAN": 1.21, "r²SCAN+rVV10": 1.22, "PBEsol": 1.24, "RPBE": 1.11}, {"member": "ZrB₂", "note": "With vacancies in equilibrium, r²SCAN has at most about 10^-1 of the guests as interstitials at 400 °C.", "r²SCAN": 1.3, "r²SCAN+rVV10": 1.32, "PBEsol": 1.24, "RPBE": 1.15}, {"member": "NbB₂", "note": "With vacancies in equilibrium, r²SCAN has at most about 10^-16 of the guests as interstitials at 400 °C. Its own record lists a doubt.", "r²SCAN": 0.42, "r²SCAN+rVV10": 0.43, "PBEsol": 0.47, "RPBE": 0.4}, {"member": "MoP", "r²SCAN": 2.64, "r²SCAN+rVV10": 2.66, "PBEsol": 2.22, "RPBE": 2.19}, {"member": "RuO₂", "note": "With vacancies in equilibrium, r²SCAN has at most about 10^-18 of the guests as interstitials at 400 °C. Its own record lists a doubt.", "r²SCAN": 0.15, "r²SCAN+rVV10": 0.16, "PBEsol": 0.13, "RPBE": 0.15}, {"member": "HfB₂", "note": "With vacancies in equilibrium, r²SCAN has at most about 10^-3 of the guests as interstitials at 400 °C.", "r²SCAN": 1.43, "r²SCAN+rVV10": 1.45, "PBEsol": 1.38, "RPBE": 1.3}, {"member": "TaB₂", "note": "With vacancies in equilibrium, r²SCAN has at most about 10^-27 of the guests as interstitials at 400 °C. Its own record lists a doubt.", "r²SCAN": 0.35, "r²SCAN+rVV10": 0.37, "PBEsol": 0.41, "RPBE": 0.34}, {"member": "IrO₂", "note": "With vacancies in equilibrium, r²SCAN has at most about 10^-14 of the guests as interstitials at 400 °C.", "r²SCAN": 0.37, "r²SCAN+rVV10": 0.37, "PBEsol": 0.32, "RPBE": 0.3}], "agreement": {"margin": 0.03, "all methods": {"on_each_member's_sign": {"agree": 8, "disagree": 0}, "on_each_pair's_order": {"agree": 26, "disagree": 0, "too_close_to_tell": 2}}, "r²SCAN+rVV10 against r²SCAN": {"on_each_member's_sign": {"agree": 8, "disagree": 0}, "on_each_pair's_order": {"agree": 27, "disagree": 0, "too_close_to_tell": 1}, "mean_difference": 0.0138, "mean_absolute_difference_as_percent_of_the_mean_size": 1.4, "mean_absolute_difference_in_changes_between_members_as_percent_of_their_mean_size": 0.9}, "PBEsol against r²SCAN": {"on_each_member's_sign": {"agree": 8, "disagree": 0}, "on_each_pair's_order": {"agree": 26, "disagree": 0, "too_close_to_tell": 2}, "mean_difference": -0.0575, "mean_absolute_difference_as_percent_of_the_mean_size": 9.4, "mean_absolute_difference_in_changes_between_members_as_percent_of_their_mean_size": 15.8}, "RPBE against r²SCAN": {"on_each_member's_sign": {"agree": 8, "disagree": 0}, "on_each_pair's_order": {"agree": 27, "disagree": 0, "too_close_to_tell": 1}, "mean_difference": -0.116, "mean_absolute_difference_as_percent_of_the_mean_size": 11.8, "mean_absolute_difference_in_changes_between_members_as_percent_of_their_mean_size": 15.9}}}, {"quantity": "log₁₀ of a lone interstitial's diffusivity in m²/s, in the fastest direction at 400 °C, by transition-state theory with the guest's own vibrations", "methods_and_checks": ["Calculated in VASP, in an ideal crystal, at r²SCAN's structures, which began from learned potentials' searches. The other methods are single points. We found no sound measurement for this sort of guest and host, so these values are unchecked."], "members": [{"member": "TiB₂", "note": "With vacancies in equilibrium, r²SCAN has at most about 10^-2 of the guests as interstitials at 400 °C.", "r²SCAN": -15.4, "r²SCAN+rVV10": -15.5, "PBEsol": -15.6, "RPBE": -14.6}, {"member": "ZrB₂", "note": "With vacancies in equilibrium, r²SCAN has at most about 10^-1 of the guests as interstitials at 400 °C.", "r²SCAN": -16.2, "r²SCAN+rVV10": -16.3, "PBEsol": -15.8, "RPBE": -15.1}, {"member": "NbB₂", "note": "With vacancies in equilibrium, r²SCAN has at most about 10^-16 of the guests as interstitials at 400 °C. Its own record lists a doubt.", "r²SCAN": -10.0, "r²SCAN+rVV10": -10.1, "PBEsol": -10.5, "RPBE": -9.9}, {"member": "MoP", "r²SCAN": -25.1, "r²SCAN+rVV10": -25.3, "PBEsol": -22.0, "RPBE": -21.7}, {"member": "RuO₂", "note": "With vacancies in equilibrium, r²SCAN has at most about 10^-18 of the guests as interstitials at 400 °C. Its own record lists a doubt.", "r²SCAN": -8.4, "r²SCAN+rVV10": -8.4, "PBEsol": -8.2, "RPBE": -8.4}, {"member": "HfB₂", "note": "With vacancies in equilibrium, r²SCAN has at most about 10^-3 of the guests as interstitials at 400 °C.", "r²SCAN": -16.9, "r²SCAN+rVV10": -17.0, "PBEsol": -16.3, "RPBE": -15.6}, {"member": "TaB₂", "note": "With vacancies in equilibrium, r²SCAN has at most about 10^-27 of the guests as interstitials at 400 °C. Its own record lists a doubt.", "r²SCAN": -9.6, "r²SCAN+rVV10": -9.7, "PBEsol": -10.0, "RPBE": -9.4}, {"member": "IrO₂", "note": "With vacancies in equilibrium, r²SCAN has at most about 10^-14 of the guests as interstitials at 400 °C.", "r²SCAN": -8.9, "r²SCAN+rVV10": -8.9, "PBEsol": -8.5, "RPBE": -8.4}], "agreement": {"margin": 0.3, "all methods": {"on_each_member's_sign": {"agree": 8, "disagree": 0}, "on_each_pair's_order": {"agree": 26, "disagree": 0, "too_close_to_tell": 2}}, "r²SCAN+rVV10 against r²SCAN": {"on_each_member's_sign": {"agree": 8, "disagree": 0}, "on_each_pair's_order": {"agree": 28, "disagree": 0}, "mean_difference": -0.0875, "mean_absolute_difference_as_percent_of_the_mean_size": 0.6, "mean_absolute_difference_in_changes_between_members_as_percent_of_their_mean_size": 1.0}, "PBEsol against r²SCAN": {"on_each_member's_sign": {"agree": 8, "disagree": 0}, "on_each_pair's_order": {"agree": 26, "disagree": 0, "too_close_to_tell": 2}, "mean_difference": 0.45, "mean_absolute_difference_as_percent_of_the_mean_size": 5.2, "mean_absolute_difference_in_changes_between_members_as_percent_of_their_mean_size": 17.7}, "RPBE against r²SCAN": {"on_each_member's_sign": {"agree": 8, "disagree": 0}, "on_each_pair's_order": {"agree": 27, "disagree": 0, "too_close_to_tell": 1}, "mean_difference": 0.925, "mean_absolute_difference_as_percent_of_the_mean_size": 6.7, "mean_absolute_difference_in_changes_between_members_as_percent_of_their_mean_size": 18.0}}}]}